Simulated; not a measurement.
{"property": "how strain changes a point defect's energies", "host": "polar Hf0.5Zr0.5O2 with its cations ordered", "formula": "HfZrO4", "defect": "Al on a site of Zr paired with an interstitial H", "symbol": "Al_Zr–H_i", "method": "Plane-wave PAW DFT, in a supercell of 144 sites with one k-point away from Γ, Gaussian smearing of 0.01 eV and no symmetry, at 0 K and without vibrations, dispersion or spin–orbit coupling. Each charge starts from its own lowest site, structure and spin, which a search of many sites, rebonded shapes and random moves had found in r²SCAN and HSE06, without strain and with an older build. HSE06 relaxed the atoms to 0.005 eV/Å without strain, and to 0.01 at each strain of the series. DD-r²SCAN and r²SCAN each moved the atoms again, without strain. Each method has its own lattice and elastic constants, and its cutoff's middle is 510 eV in HSE06, 570 eV in DD-r²SCAN and 570 eV in r²SCAN. DD-r²SCAN is a dielectric-dependent global hybrid on r²SCAN, whose 20.5% of exact exchange is the inverse of r²SCAN's optical permittivity. Each relaxed cell was searched for lower electronic states. A strained one starts from the unstrained structure and magnetic order, so another form may come lower under strain. Dipoles come from the stress less the perfect supercell's, averaged over the defect's own symmetry. Charged formation energies have Kumagai and Oba's correction, with r²SCAN's static permittivity and its slope in the strain. Their dipoles take the band edge's own slope, in place of the program's estimated offset.", "known_error": "Against measurements, and as a share of their mean size, HSE06 missed the volumes of 12 dopants in Si, Ge, GaAs and diamond by 20% on average, the pressure shifts of 16 levels in Si, Ge, GaAs and InP by 19%, and the traceless dipoles of 6 defects in Si and diamond by 26%, with every clear sign right. Most of those levels' shifts are largely the band's own. No other host was checked, and so no oxide or nitride.", "definitions": "Strain and stress are positive in tension. The conventional cell's a lies along x and its b in the plane of x and y, and tensors are listed as xx, yy, zz, yz, xz and xy. The elastic dipole is minus the formation energy's slope in the strain, with the atoms' chemical potentials fixed. The relaxation volume is that energy's slope in the pressure, where 1 Å³ is 6.24 meV/GPa. It's the crystal's change of volume at a fixed number of sites. An atom's listed neighbours are only its nearest, and may leave out bonds that are over about a tenth longer. A charged defect's values depend on where its electrons go, and have the Fermi level tied to the valence band's top unless they name the conduction band. Where a strain splits either edge, dipoles and slopes take its mean, while the series takes the highest valence state and the lowest conduction one. Under biaxial strain the crystal is a film on the named plane with a free face, and under uniaxial stress a bar along the named direction with free sides, both by linear elasticity. The values hold only for the printed form and its copies under the host's symmetry. Any form on an unlike site or along an unlike bond wasn't strained, though it can lie close in energy and have slopes of the other sign.", "notes": ["By the search it can also take the charge +1, at which it wasn't strained."], "host_crystal": {"space_group": "Pc", "a_b_c_Å": {"HSE06": [5.256, 5.046, 5.072], "DD-r²SCAN": [5.242, 5.034, 5.059], "r²SCAN": [5.265, 5.051, 5.078]}, "β_in_HSE06_degrees": 90.2, "volume_per_atom_Å3": {"HSE06": 11.21, "DD-r²SCAN": 11.13, "r²SCAN": 11.25}, "bulk_modulus_GPa": {"HSE06": 215, "DD-r²SCAN": 227, "r²SCAN": 214}, "elastic_constants_in_HSE06_GPa": {"C11": 370, "C12": 141, "C13": 105, "C22": 415, "C23": 132, "C25": 3, "C33": 406, "C35": 3, "C44": 95, "C46": -2, "C55": 88, "C66": 130}, "band_gap_eV": {"HSE06": 5.63, "DD-r²SCAN": 6.36, "r²SCAN": 4.47}, "gap_under_pressure_meV_per_GPa": {"HSE06": 10.9, "DD-r²SCAN": 13.5, "r²SCAN": 13.0}, "dipole_to_add_per_unit_charge_for_the_conduction_band_in_HSE06_eV": [-0.3, 3.6, 4.3, 0.0, 0.6, 0.0]}, "states": [{"charge": 0, "net_spin_μB": 0, "structure_in_HSE06": {"point_group_within_0.1_Å": "1", "in_words": "One Al has 6 O at 1.88 to 2.02 Å and 1 H at 2.19 Å, and lies 0.44 Å from a site of Zr, which in the perfect crystal has 7 neighbours at a mean 2.16 Å. One H lies between the sites, with 1 O at 0.97 Å. The host's other largest moves are O by 0.38 Å.", "nearest_atoms_Å": ["Al -0.86 0.31 0.58", "H 0.88 -0.29 -0.59", "O 0.26 -1.00 -0.35", "O -1.12 -0.70 2.15", "O -1.84 1.61 1.60", "O -2.31 -0.65 -0.30", "O -1.46 1.58 -0.87", "O 0.70 1.25 1.44"]}, "Bader_charges_and_volumes_in_HSE06": "Al +2.59 e and 3.4 Å³; H +0.60 e and 1.3 Å³; the perfect host's Hf +2.78 e and 9.7 Å³; the perfect host's O -1.38 e and 11.9 Å³; the perfect host's Zr +2.74 e and 9.8 Å³", "elastic_dipole_eV": {"HSE06": [3.4, -7.7, -1.3, -3.9, -5.6, 0.4], "DD-r²SCAN": [2.7, -8.2, -1.8, -4.1, -5.8, 0.4], "r²SCAN": [2.9, -7.6, -1.6, -3.8, -5.5, 0.5]}, "relaxation_volume_Å3": {"HSE06": -0.9, "DD-r²SCAN": -1.4, "r²SCAN": -1.2}, "slopes_of_the_formation_energy": {"meV_per_%_of_biaxial_strain": {"(0 0 1)": {"HSE06": 34, "DD-r²SCAN": 45, "r²SCAN": 38}}, "meV_per_%_of_strain_under_uniaxial_stress": {"[1 0 0]": {"HSE06": -58, "DD-r²SCAN": -54, "r²SCAN": -53}}}}, {"charge": -2, "net_spin_μB": 0, "structure_in_HSE06": {"point_group_within_0.1_Å": "1", "in_words": "One Al has 6 O at 1.91 to 2.07 Å, and lies 0.28 Å from a site of Zr, which in the perfect crystal has 7 neighbours at a mean 2.16 Å. One H lies between the sites, with 1 Hf at 1.99 Å, 5 O at 2.12 to 2.37 Å and 2 Zr at 2.15 Å. One O has 1 Zr at 2.07 Å, 1 Hf at 2.12 Å, 1 H at 2.12 Å, 1 Zr at 2.31 Å, 1 Hf at 2.41 Å and 1 O at 2.46 Å, and lies 0.70 Å from a site of O, which in the perfect crystal has 3 neighbours at a mean 2.10 Å. The host's other largest moves are O by 0.31 Å.", "nearest_atoms_Å": ["Al -2.42 -0.53 0.34", "O 1.57 0.79 -1.05", "H 0.87 -0.24 0.67", "O -1.33 0.83 -0.48", "O -2.79 0.41 1.96", "O -3.94 0.40 -0.49", "Hf 0.73 -0.63 2.62", "O -0.99 -1.57 1.30", "O -3.10 -1.84 -1.01", "Zr 0.35 1.82 0.28", "O -3.51 -1.89 1.45", "Hf 0.80 -0.60 -2.44", "Zr 2.95 -0.55 0.24", "O 1.83 -2.10 1.49", "O 2.54 0.39 2.09", "O -0.16 1.15 2.18", "Hf 3.29 1.99 -2.25", "O 2.51 0.41 -3.29", "O -0.42 -1.75 -1.27"]}, "Bader_charges_and_volumes_in_HSE06": "Al +2.59 e and 3.6 Å³; H -0.54 e and 5.6 Å³; O -1.38 e and 11.3 Å³", "elastic_dipole_eV": {"HSE06": [0.2, -0.5, 5.9, 6.1, -4.6, -1.7], "DD-r²SCAN": [-0.9, -1.0, 6.1, 6.6, -4.5, -1.8], "r²SCAN": [-0.6, -1.0, 6.0, 6.2, -4.4, -1.7]}, "relaxation_volume_Å3": {"HSE06": 1.5, "DD-r²SCAN": 1.1, "r²SCAN": 1.2}, "relaxation_volume_with_the_Fermi_level_at_the_conduction_band_Å3": {"HSE06": -2.0, "DD-r²SCAN": -3.2, "r²SCAN": -2.9}, "slopes_of_the_formation_energy": {"meV_per_%_of_biaxial_strain": {"(0 0 1)": {"HSE06": 36, "DD-r²SCAN": 56, "r²SCAN": 53}}, "meV_per_%_of_strain_under_uniaxial_stress": {"[1 0 0]": {"HSE06": 7, "DD-r²SCAN": 18, "r²SCAN": 15}}}}], "levels": [{"transition": "(0/-2)", "above_the_valence_band_eV": {"HSE06": 4.41, "DD-r²SCAN": 4.79, "r²SCAN": 3.57}, "growth_of_its_distance_from_the_valence_band_meV_per_GPa": {"HSE06": 8, "DD-r²SCAN": 8, "r²SCAN": 8}, "growth_of_its_distance_from_the_conduction_band_meV_per_GPa": {"HSE06": 3, "DD-r²SCAN": 6, "r²SCAN": 5}}], "agreement_of_the_methods": "Each of the defect's volumes and slopes has 3 methods. Of the 9 that aren't close to zero, they agree on every sign, and their range is a median 35% of the largest size. They agree on the order of the charges' volumes.", "series_in_HSE06": {"hydrostatic_pressure": {"volume_change_%": [-1.5, 0.0, 1.5], "pressure_GPa": [3.38, 0.0, -3.06], "band_gap_eV": [5.668, 5.627, 5.598], "charge_0": {"change_in_formation_energy_meV": [-25, 0, 10], "mean_distance_from_Al_to_its_6_nearest_O_Å": [1.952, 1.957, 1.963], "mean_distance_from_H_to_its_1_nearest_O_Å": [0.975, 0.973, 0.972]}, "charge_-2": {"change_in_formation_energy_meV": [15, 0, -34], "mean_distance_from_Al_to_its_6_nearest_O_Å": [1.978, 1.983, 1.988], "mean_distance_from_H_to_its_1_nearest_Hf_Å": [1.98, 1.991, 2.003]}, "(0/-2)_above_the_valence_band_eV": [4.435, 4.415, 4.392]}, "biaxial_strain_on_(0 0 1)": {"strain_%": [-2.0, -1.0, 0.0, 1.0, 2.0], "stress_GPa": [-10.21, -4.89, 0.0, 4.36, 8.01], "volume_change_per_unit_strain": 1.42, "band_gap_eV": [5.648, 5.638, 5.627, 5.625, 5.643], "rise_of_the_valence_top_beyond_its_mean_slope_meV": [0, -1, 0, -4, -19], "charge_0": {"change_in_formation_energy_meV": [-128, -50, 0, 17, -3], "mean_distance_from_Al_to_its_6_nearest_O_Å": [1.95, 1.954, 1.957, 1.96, 1.961], "mean_distance_from_H_to_its_1_nearest_O_Å": [0.982, 0.977, 0.973, 0.97, 0.968]}, "charge_-2": {"change_in_formation_energy_meV": [-216, -75, 0, 12, -39], "mean_distance_from_Al_to_its_6_nearest_O_Å": [1.976, 1.979, 1.983, 1.986, 1.988], "mean_distance_from_H_to_its_1_nearest_Hf_Å": [2.017, 2.002, 1.991, 1.983, 1.965]}, "(0/-2)_above_the_valence_band_eV": [4.37, 4.402, 4.415, 4.412, 4.397]}, "uniaxial_stress_along_[1 0 0]": {"strain_%": [-1.0, 0.0, 1.0], "stress_GPa": [-3.24, 0.0, 2.98], "volume_change_per_unit_strain": 0.55, "band_gap_eV": [5.607, 5.627, 5.648], "charge_0": {"change_in_formation_energy_meV": [51, 0, -65], "mean_distance_from_Al_to_its_6_nearest_O_Å": [1.958, 1.957, 1.956], "mean_distance_from_H_to_its_1_nearest_O_Å": [0.972, 0.973, 0.975]}, "charge_-2": {"change_in_formation_energy_meV": [-27, 0, -5], "mean_distance_from_Al_to_its_6_nearest_O_Å": [1.986, 1.983, 1.98], "mean_distance_from_H_to_its_1_nearest_Hf_Å": [1.994, 1.991, 1.987]}, "(0/-2)_above_the_valence_band_eV": [4.376, 4.415, 4.444]}}, "run_times": ["HSE06 relaxation and search for lower states of the perfect supercell, in the DFT code (144 atoms): 38 s on one H100.", "HSE06 relaxation and search for lower states, in the DFT code, 2 runs (145 atoms): 37 to 39 s each on one H200.", "HSE06 relaxations and searches for lower states under strain of the perfect supercell, in the DFT code, 2 runs (144 atoms): 71 to 140 s each on one H200.", "HSE06 relaxations and searches for lower states under strain of the perfect supercell, in the DFT code (144 atoms): 72 s on one H100.", "HSE06 relaxations and searches for lower states under strain, in the DFT code (145 atoms): 273 s on one H100.", "HSE06 relaxations and searches for lower states under strain, in the DFT code (145 atoms): 248 s on one H200.", "DD-r²SCAN relaxation and search for lower states of the perfect supercell, in the DFT code (144 atoms): 51 s on one H100.", "DD-r²SCAN relaxation and search for lower states, in the DFT code, 2 runs (145 atoms): 48 to 51 s each on one H200.", "r²SCAN relaxation and search for lower states of the perfect supercell, in the DFT code (144 atoms): 185 s on 8 vCPUs (AMD EPYC).", "r²SCAN relaxation and search for lower states, in the DFT code, 2 runs (145 atoms): 208 to 209 s each on 8 vCPUs (AMD EPYC)."]}